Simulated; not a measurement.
{"property": "how strain changes a point defect's energies", "host": "silicon", "formula": "Si", "defect": "Te on a site of Si paired with an interstitial H", "symbol": "Te_Si–H_i", "method": "Plane-wave PAW DFT, in a supercell of 256 sites with one k-point away from Γ, Gaussian smearing of 0.01 eV and no symmetry, at 0 K and without vibrations, dispersion or spin–orbit coupling. Each charge starts from its own lowest site, structure and spin, which a search of many sites, rebonded shapes and random moves had found in r²SCAN and HSE06, without strain and with an older build. HSE06 relaxed the atoms to 0.005 eV/Å without strain, and to 0.01 at each strain of the series. DD-r²SCAN and r²SCAN each moved the atoms again, without strain. Each method has its own lattice and elastic constants, and its cutoff's middle is 510 eV in HSE06, 570 eV in DD-r²SCAN and 570 eV in r²SCAN. DD-r²SCAN is a dielectric-dependent global hybrid on r²SCAN, whose 8.5% of exact exchange is the inverse of r²SCAN's optical permittivity. G₀W₀ gives only the slope of the host's gap, on r²SCAN's orbitals and lattice and among 6×6×6 k-points, and warned that its gap or screening isn't converged. Each relaxed cell was searched for lower electronic states. A strained one starts from the unstrained structure and magnetic order, so another form may come lower under strain. Dipoles come from the stress less the perfect supercell's, averaged over the defect's own symmetry. Charged formation energies have Kumagai and Oba's correction, with r²SCAN's static permittivity and its slope in the strain. Their dipoles take the band edge's own slope, in place of the program's estimated offset.", "known_error": "Against measurements, and as a share of their mean size, HSE06 missed the volumes of 12 dopants in Si, Ge, GaAs and diamond by 20% on average, the pressure shifts of 16 levels in Si, Ge, GaAs and InP by 19%, and the traceless dipoles of 6 defects in Si and diamond by 26%, with every clear sign right. Most of those levels' shifts are largely the band's own. No other host was checked, and so no oxide or nitride.", "definitions": "Strain and stress are positive in tension. The conventional cell's a lies along x and its b in the plane of x and y, and tensors are listed as xx, yy, zz, yz, xz and xy. The elastic dipole is minus the formation energy's slope in the strain, with the atoms' chemical potentials fixed. The relaxation volume is that energy's slope in the pressure, where 1 Å³ is 6.24 meV/GPa. It's the crystal's change of volume at a fixed number of sites. An atom's listed neighbours are only its nearest, and may leave out bonds that are over about a tenth longer. A charged defect's values depend on where its electrons go, and have the Fermi level tied to the valence band's top unless they name the conduction band. Where a strain splits either edge, dipoles and slopes take its mean, while the series takes the highest valence state and the lowest conduction one. Under biaxial strain the crystal is a film on the named plane with a free face, and under uniaxial stress a bar along the named direction with free sides, both by linear elasticity. Slopes are for the printed orientation under each equivalent plane or direction. The series takes at each sign the one that lowers the energy most, as if the defect could turn.", "notes": [], "host_crystal": {"space_group": "Fd-3m", "a_b_c_Å": {"HSE06": [5.439, 5.439, 5.439], "DD-r²SCAN": [5.438, 5.438, 5.438], "r²SCAN": [5.444, 5.444, 5.444]}, "volume_per_atom_Å3": {"HSE06": 20.11, "DD-r²SCAN": 20.1, "r²SCAN": 20.17}, "bulk_modulus_GPa": {"HSE06": 98, "DD-r²SCAN": 99, "r²SCAN": 97}, "elastic_constants_in_HSE06_GPa": {"C11": 169, "C12": 63, "C44": 81}, "band_gap_eV": {"HSE06": 1.14, "DD-r²SCAN": 1.13, "r²SCAN": 0.77}, "gap_under_pressure_meV_per_GPa": {"HSE06": -17.8, "DD-r²SCAN": -17.0, "r²SCAN": -17.7, "G₀W₀": -15.4}, "dipole_to_add_per_unit_charge_for_the_conduction_band_in_HSE06_eV": [-1.7, -1.7, -1.7, 0.0, 0.0, 0.0]}, "states": [{"charge": 1, "net_spin_μB": 0, "structure_in_HSE06": {"point_group_within_0.04_Å": "3m", "in_words": "One H lies between the sites, with 1 Si at 1.52 Å. One Te has 3 Si at 2.58 Å and 1 Si at 3.10 Å, and lies on a site of Si, which in the perfect crystal has 4 neighbours at a mean 2.35 Å. One Si has 1 H at 1.52 Å and 3 Si at 2.33 Å, and lies 0.83 Å from a site of Si, which in the perfect crystal has 4 neighbours at a mean 2.35 Å.", "nearest_atoms_Å": ["Te 1.49 -1.49 1.49", "Si -0.30 0.30 -0.30", "H -1.18 1.18 -1.18", "Si -1.26 1.26 1.59", "Si 1.59 1.26 -1.26", "Si -1.26 -1.59 -1.26", "Si 3.02 -0.08 3.02", "Si 3.02 -3.02 0.08", "Si 0.08 -3.02 3.02"]}, "Bader_charges_and_volumes_in_HSE06": "H -0.67 e and 6.3 Å³; Te -0.68 e and 34.4 Å³; Si +0.46 e and 16.9 Å³", "elastic_dipole_eV": {"HSE06": [9.6, 9.6, 9.6, -1.1, 1.1, -1.1], "DD-r²SCAN": [10.0, 10.0, 10.0, -1.1, 1.1, -1.1], "r²SCAN": [9.9, 9.9, 9.9, -1.1, 1.1, -1.1]}, "relaxation_volume_Å3": {"HSE06": 15.7, "DD-r²SCAN": 16.3, "r²SCAN": 16.5}, "relaxation_volume_with_the_Fermi_level_at_the_conduction_band_Å3": {"HSE06": 12.9, "DD-r²SCAN": 13.5, "r²SCAN": 13.6}, "slopes_of_the_formation_energy": {"meV_per_%_of_biaxial_strain": {"(0 0 1), (0 1 0), (1 0 0)": {"HSE06": -121, "DD-r²SCAN": -127, "r²SCAN": -126}}, "meV_per_%_of_strain_under_uniaxial_stress": {"[1 1 0], [1 0 -1], [0 1 1]": {"HSE06": -45, "DD-r²SCAN": -48, "r²SCAN": -47}, "[1 -1 0], [1 0 1], [0 1 -1]": {"HSE06": -68, "DD-r²SCAN": -71, "r²SCAN": -71}}}}], "agreement_of_the_methods": "Each of the defect's volumes and slopes has 3 methods. Of the 5 that aren't close to zero, they agree on every sign, and their range is a median 5% of the largest size.", "series_in_HSE06": {"hydrostatic_pressure": {"volume_change_%": [-1.5, 0.0, 1.5], "pressure_GPa": [1.52, 0.0, -1.42], "band_gap_eV": [1.109, 1.136, 1.162], "charge_+1": {"change_in_formation_energy_meV": [146, 0, -144], "the_same_at_the_conduction_band_meV": [119, 0, -118], "mean_distance_from_H_to_its_1_nearest_Si_Å": [1.524, 1.524, 1.523], "mean_distance_from_Te_to_its_3_nearest_Si_Å": [2.574, 2.585, 2.595]}}, "biaxial_strain_on_(0 0 1)_unless_another_is_named": {"strain_%": [-2.0, -1.0, 0.0, 1.0, 2.0], "stress_GPa": [-3.92, -1.9, 0.0, 1.8, 3.49], "volume_change_per_unit_strain": 1.26, "band_gap_eV": [0.89, 1.015, 1.136, 0.965, 0.8], "rise_of_the_valence_top_beyond_its_mean_slope_meV": [97, 46, 0, 86, 169], "what_spin–orbit_coupling_would_add_to_that_rise_meV": [0, 0, 0, -14, -15], "charge_+1": {"change_in_formation_energy_meV": [331, 165, 0, -38, -81], "the_same_at_the_conduction_band_meV": [85, 44, 0, -209, -417], "mean_distance_from_H_to_its_1_nearest_Si_Å": [1.524, 1.524, 1.524, 1.524, 1.523], "mean_distance_from_Te_to_its_3_nearest_Si_Å": [2.567, 2.576, 2.585, 2.594, 2.603]}}, "uniaxial_stress_along_[1 1 0]_unless_another_is_named": {"strain_%": [-1.0, 0.0, 1.0], "stress_GPa": [-1.76, 0.0, 1.7], "volume_change_per_unit_strain": 0.59, "band_gap_eV": [1.027, 1.136, 1.048], "rise_of_the_valence_top_beyond_its_mean_slope_meV": [74, 0, 40], "what_spin–orbit_coupling_would_add_to_that_rise_meV": [-13, 0, -5], "charge_+1": {"direction": ["[1 1 0]", null, "[1 -1 0]"], "change_in_formation_energy_meV": [118, 0, -31], "the_same_at_the_conduction_band_meV": [9, 0, -119], "mean_distance_from_H_to_its_1_nearest_Si_Å": [1.523, 1.524, 1.524], "mean_distance_from_Te_to_its_3_nearest_Si_Å": [2.579, 2.585, 2.587]}}}, "run_times": ["HSE06 relaxation and search for lower states of the perfect supercell, in the DFT code (256 atoms): 48 s on one H200.", "HSE06 relaxation and search for lower states, in the DFT code (257 atoms): 59 s on one H100.", "HSE06 relaxations and searches for lower states under strain of the perfect supercell, in the DFT code, 4 runs (256 atoms): 83 to 147 s each on one H200.", "HSE06 relaxations and searches for lower states under strain, in the DFT code (257 atoms): 404 s on one H100.", "DD-r²SCAN relaxation and search for lower states of the perfect supercell, in the DFT code (256 atoms): 62 s on one H200.", "DD-r²SCAN relaxation and search for lower states, in the DFT code (257 atoms): 74 s on one H100.", "r²SCAN relaxation and search for lower states of the perfect supercell, in the DFT code (256 atoms): 229 s on 16 vCPUs (AMD EPYC).", "r²SCAN relaxation and search for lower states, in the DFT code (257 atoms): 445 s on 16 vCPUs (AMD EPYC 9755)."]}